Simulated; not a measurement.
{"formula": "SrGa2Bi2", "space_group": "P2/m", "property": "orbital make-up of the electronic states", "method": {"name": "r²SCAN+rVV10, with Löwdin's projections of the states", "program": "our DFT code", "known_error": "In our tests on 61 crystals, our DFT code and VASP agreed within 0.05 eV on a centre and 1 point on a share nine times in ten, but another choice of orbitals often changes a share by 10 to 60% of itself, and typically moves a centre by 0.1 eV, or by 0.3 for an early metal's d and 0.7 for a metal's p."}, "notes": ["Our DFT code projects the states on free atoms' orbitals, made orthogonal by Löwdin's method, and our own script averages over energy, so counts and shares are approximate.", "A shell's centre is the mean energy of the middle 80% of its filled states, over all its element's atoms, and its marks are the means around their 10% and 90% points. Its count includes its share of the bonds, so a formally empty shell has one too.", "Energies are from the Fermi level, and states are counted down to −17 eV. A shell may have gaps between its marks, so its centre is a mean and needn't be a level. Weight in a distant band can pull a mark far out, and the centre too.", "Densities of states are of both spins, and are converged to about 5%, except beside narrow peaks and in dips. Those at the Fermi level are averaged over about 0.1 eV, so beside a steep edge they take in its tail.", "The rest of the states lies in shells that aren't named, such as most elements' outer s, or in no orbital, as between the atoms. Most metals' empty p shells aren't projected on, so their neighbours' counts and shares take in part of that weight.", "The empty d shell of Sr is projected on for the shares, and not for the counts.", "The d shell of Sr is wide enough to take in part of the neighbours' states, so its weight at the Fermi level can be too high.", "These states are calculated without spin–orbit coupling, which would split Bi 6p."], "caution": "The crystal's structure or ground state is in some doubt; see the notes after the results.", "values": {"filled_shells": {"Ga 4s": {"electrons_per_atom": 1.2, "centre_eV": -6.54, "lower_mark_eV": -10.4, "upper_mark_eV": -3.2}, "Ga 4p": {"electrons_per_atom": 1.9, "centre_eV": null, "lower_mark_eV": null, "upper_mark_eV": -1.2}, "Bi 6s": {"electrons_per_atom": 1.6, "centre_eV": -11.2, "lower_mark_eV": -11.9, "upper_mark_eV": -7.8}, "Bi 6p": {"electrons_per_atom": 3.8, "centre_eV": -2.54, "lower_mark_eV": -5.8, "upper_mark_eV": -1.1}}, "states_at_the_fermi_level_per_eV_per_atom": 0.009, "mean_states_per_eV_per_atom_in_ranges_from_the_fermi_level": {"−1.5 to 0 eV": 0.33, "−0.3 to 0 eV": 0.036, "0 to 0.3 eV": 0.007, "0 to 1.5 eV": 0.32}, "shares_at_the_fermi_level_percent": {"Bi 6p": 57, "Ga 4p": 15, "Ga 4s": 11, "Sr 4d": 11, "Bi 6s": 3, "the rest": 4}, "states_at_the_fermi_level_per_eV_per_atom_of_its_element": {"Sr 4d": 0.005, "Ga 4s": 0.002, "Ga 4p": 0.003, "Bi 6s": 0.001, "Bi 6p": 0.013}}, "structure": {"cell": {"a": 10.234, "b": 4.472, "c": 13.574, "beta": 94.51}, "sites": [["Sr", "1a", 0, 0, 0], ["Sr", "1g", 0.5, 0, 0.5], ["Sr", "2n", 0.2153, 0.5, 0.2682], ["Ga", "2m", 0.0993, 0, 0.5566], ["Ga", "2m", 0.4064, 0, 0.0494], ["Ga", "2n", 0.1876, 0.5, 0.8152], ["Ga", "2n", 0.374, 0.5, 0.7139], ["Bi", "2m", 0.0377, 0, 0.7531], ["Bi", "2m", 0.4657, 0, 0.2519], ["Bi", "2n", 0.2475, 0.5, 0.0181], ["Bi", "2n", 0.2526, 0.5, 0.522]], "relaxed_in": "r²SCAN+rVV10", "starting_structure": "a guess, made by putting other elements into another crystal's structure, and relaxing or resizing it with learned potentials"}, "ground_state": {"method": "r²SCAN+rVV10", "program": "our DFT code", "energy_above_hull_meV_per_atom": 35, "magnetic_order": "none"}, "notes_on_the_results": {"notes": ["Part of Ga 4p lies far down, among the s bands, which pull its lower mark down to −10.9 eV, and can pull its centre too, which comes out at −3.73 eV, so neither is given as a value.", "Within 1.5 eV of the Fermi level the density of states, per eV and atom and averaged over about 0.1 eV, is highest (0.78) at the lower end of that range. Within 1.5 eV of the Fermi level it is lowest (0.005) at +0.10 eV.", "The remaining notes are on the crystal's structure and ground state.", "The ground state's bands, in r²SCAN+rVV10, touch or overlap only slightly, and that functional can close a real gap."]}, "run_times": {"this_property": ["Our DFT code, r²SCAN+rVV10 single point with density of states, 2 runs (20 atoms, 63 k-points, 525-point k-mesh for the density of states): 2.0 to 3.8 min each on 16 vCPUs (Intel Xeon).", "Of these, the runs added for the analysis of the shells (methods run: r²SCAN+rVV10) used 32 vCPU-minutes.", "Of these, the runs added for the analysis of the Fermi level (methods run: r²SCAN+rVV10) used 61 vCPU-minutes.", "A calculation may also rest on runs that weren't added for it."]}}